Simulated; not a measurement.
{"formula": "RbBeCmF6", "space_group": "P2_1/m", "property": "effective masses", "method": {"name": "r²SCAN without spin–orbit coupling or phonons, as the bare bands' conductivity masses, averaged over each edge's carriers at 300 K", "program": "The DFT code and BoltzTraP2 26.3.1"}, "notes": ["A carrier's mass is the harmonic mean over directions.", "The distance to the next band is the least at one k-point, among the states within 0.1 eV of the edge.", "The moments are held in their order, which a real crystal may have lost at 300 K. Another order, even of nearly the same energy, can halve or double a heavy mass.", "Values are capped at 50 mₑ. A heavier mass is only rough, and the interpolation's noise can make it far too light.", "In reality an actinide's 5f bands are much changed by spin–orbit coupling and by correlation, which are left out, so the figures for any edge that is made of them are only a rough guide.", "Coordinates of k are in the reciprocal axes of the conventional cell.", "The remaining notes are on the crystal's structure and ground state.", "Nearly all the compounds of Cm from which the hull is built are copies of like elements' compounds, so a missing competing phase is likelier than usual.", "The gap of a halide in r²SCAN is typically 25 to 35% too narrow, by our tests.", "With spin–orbit coupling a gap in r²SCAN is usually too narrow, so it needn't be nearer the real one than the gap without.", "r²SCAN can choose the wrong magnetic order, or give one to a crystal that really has none."], "caution": "Some of these results are doubtful; see the notes after them.", "values": {"electron_mass_mₑ": "over 50", "electron_masses_by_direction_mₑ": {"along b": "over 50", "at 4° from a": "over 50", "at 4° from the normal to the ab plane": "over 50"}, "electron_density_of_states_mass_mₑ": "over 50", "conduction_bottom_at": "zone-boundary point k = (0.5, 0, 0)", "distance_to_the_next_conduction_band_of_its_spin_eV": 0.0, "hole_mass_mₑ": "over 50", "hole_masses_by_direction_mₑ": {"along b": "over 50", "at 2° from a": "over 50", "at 2° from the normal to the ab plane": "over 50"}, "hole_density_of_states_mass_mₑ": 32, "effective_density_of_valence_states_at_300_K_per_cm3": 4.5e+21, "valence_top_at": "zone-boundary point k = (0, 0, 0.5)", "distance_to_the_next_valence_band_of_its_spin_eV": 0.03}, "structure": {"cell": {"a": 6.478, "b": 6.042, "c": 7.32, "beta": 113.1}, "sites": [["Rb", "2e", 0.0813, 0.25, 0.2196], ["Be", "2e", 0.7658, 0.25, 0.5322], ["Cm", "2e", 0.3876, 0.25, 0.8179], ["F", "2e", 0.5586, 0.25, 0.585], ["F", "2e", 0.983, 0.25, 0.7259], ["F", "4f", 0.2337, 0.5431, 0.5932], ["F", "4f", 0.3144, 0.5025, 0.0312]], "relaxed_in": "r²SCAN", "starting_structure": "a guess, made by putting other elements into another crystal's structure, with its cell estimated from like compounds, by learned potentials and a fit to DFT's volumes"}, "ground_state": {"method": "r²SCAN", "program": "dft", "energy_above_hull_meV_per_atom": 0, "magnetic_order": "antiferromagnetic"}, "notes_on_the_results": {"notes": ["The conduction band comes within 0.02 eV of its bottom at the zone-boundary point k = (0, 0, 0.5) too.", "Electrons, whose edge lies at the zone-boundary point k = (0.5, 0, 0): 340 mₑ along b, 2200 at 4° from a and 8300 at 4° from the normal to the ab plane, with a harmonic mean of 850. Their band comes within 0.02 eV of that edge at the zone-boundary point k = (0, 0, 0.5), where the gap counts as direct. Their density-of-states mass, with all bands and valleys, is 55 mₑ. At the edge's own wavevector, the next band of its spin lies 0.02 eV higher. Among the states within 0.1 eV of the edge, that vertical distance falls to zero.", "Holes, whose edge lies at the zone-boundary point k = (0, 0, 0.5): 67 mₑ along b, 500 at 2° from a and 3300 at 2° from the normal to the ab plane, with a harmonic mean of 170. Their density-of-states mass, with all bands and valleys, is 31.6 mₑ. At the edge's own wavevector, the next band of its spin lies 0.10 eV lower. Among the states within 0.1 eV of the edge, that vertical distance falls to about 0.03 eV.", "HSE06 puts the conduction bottom at Γ, so the electrons' masses may differ from these.", "HSE06 puts the valence top at Γ, so the holes' masses may differ from these."], "on_the_method": {"known_error": "We have no test on magnets or on bands as narrow as its electrons' and holes', whose masses depend strongly on the functional, and whose real carriers often hop as small polarons."}}, "run_times": {"this_property": ["r²SCAN single point with band energies, 4 runs (18 atoms, 150 k-points, spin-polarised): from 76 s (bands at 66 k-points) to 2.2 min (bands at 320 k-points) on 16 vCPUs, summing to 6.8 min.", "BoltzTraP2, band interpolation and Boltzmann transport (18 atoms, 28 bands, 66 irreducible k-points): 11 s on 4 vCPUs (AMD EPYC).", "Together these used 1.8 vCPU-hours."]}}